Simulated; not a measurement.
{"property": "segregation of a dopant, solute or vacancy to a planar fault", "host": "C", "host_structure": "diamond-cubic", "fault": "coherent twin boundary on (1 1 1)", "guest": "N on a site of C, at a charge of +1", "series": ["Guests on sites of C at the coherent twin boundary on (1 1 1) in diamond-cubic C"], "definition": "A segregation energy is that of the cell with the guest at a site, less that with it at the reference, 9.0 Å from the fault's middle. A negative one means that the fault binds the guest. The cell has a uniform background of opposite charge, and no free carriers. The record is for this charge alone, which needn't be the stable one.", "method": "r²SCAN, with plane waves and PAW, in a fixed periodic cell of 432 sites, in which the faults lie 19 Å apart and the guest 8.7 Å from its images. The learned potential PET-MAD, which knows no charge, relaxed 24 starts, with the guest or its neighbours pushed off each site. r²SCAN relaxed every atom, from each ideal site, shaken and without symmetry. The plane waves faded out smoothly about a cutoff of 510 eV, with Gaussian smearing of 0.01 eV, and energies are taken to zero width. The k-mesh was 3×3×1, shifted off Γ. The DFT code's search for lower electronic states ran on each final structure, and included magnetic ones. HSE06 and PBEsol repeated the main sites as single points on r²SCAN's structures, at 480 and 480 eV. The structures were scaled by 0.998 for PBEsol, which brings the pure host to that functional's own volume. There is no spin–orbit coupling, and no vibration or temperature. Neighbours are listed out to 1.88 Å, or to 1.22 times the nearest one's distance if that is more.", "known_errors": "No segregation energy has been checked against a measurement. Wider or longer cells moved ten guests' energies by 0.003 eV (3%) on average, and at most by 0.019. A search with about three times the starts, and harder shakes, changed one of 32 cases drawn at random by over 0.01 eV: an interstitial H, by 0.08. None of those guests had a lone pair.", "segregation_energy_on_the_site_nearest_the_fault's_middle_eV": {"r2SCAN": 0.004, "HSE06": 0.013, "PBEsol": 0.009}, "agreement": "A method is within 0.01 of zero, so the sign is unsure. They span 0.009, or 104% of their mean size.", "lowest_site_near_the_fault": {"height_ang": -3.35, "segregation_energy_eV": {"r2SCAN": -0.004, "HSE06": -0.002, "PBEsol": -0.003}}, "sites": [{"height_ang": -0.78, "segregation_energy_eV": {"r2SCAN": 0.004, "HSE06": 0.013, "PBEsol": 0.009}, "r2SCAN": {"without_the_guest": {"stacking": "hexagonal", "neighbours_ang": "3 C at 1.543, 1 C at 1.565", "bader_charge_e": -0.01}, "neighbours_ang": "3 C at 1.558, 1 C at 1.590", "move_off_the_site_ang": 0.0, "bader_charge_e": -0.88, "gap_on_a_mesh_that_misses_the_band_edges_eV": 2.84}}, {"height_ang": -1.3, "segregation_energy_eV": {"r2SCAN": 0.021, "HSE06": 0.02, "PBEsol": 0.019}, "r2SCAN": {"without_the_guest": {"stacking": "cubic", "neighbours_ang": "4 C at 1.542", "bader_charge_e": 0.01}, "neighbours_ang": "4 C at 1.557", "move_off_the_site_ang": 0.0, "bader_charge_e": -0.89, "gap_on_a_mesh_that_misses_the_band_edges_eV": 2.71}}, {"height_ang": -2.84, "segregation_energy_eV": {"r2SCAN": 0.012}, "r2SCAN": {"without_the_guest": {"stacking": "cubic", "neighbours_ang": "4 C at 1.541", "bader_charge_e": 0.0}, "neighbours_ang": "4 C at 1.557", "move_off_the_site_ang": 0.0, "bader_charge_e": -0.89, "gap_on_a_mesh_that_misses_the_band_edges_eV": 2.8}}, {"height_ang": -3.35, "segregation_energy_eV": {"r2SCAN": -0.004, "HSE06": -0.002, "PBEsol": -0.003}, "r2SCAN": {"without_the_guest": {"stacking": "cubic", "neighbours_ang": "4 C at 1.542", "bader_charge_e": 0.0}, "neighbours_ang": "4 C at 1.558", "move_off_the_site_ang": 0.0, "bader_charge_e": -0.89, "gap_on_a_mesh_that_misses_the_band_edges_eV": 2.78}}, {"height_ang": -7.46, "segregation_energy_eV": {"r2SCAN": 0.0}, "r2SCAN": {"without_the_guest": {"stacking": "cubic", "neighbours_ang": "4 C at 1.541", "bader_charge_e": 0.0}, "neighbours_ang": "4 C at 1.558", "move_off_the_site_ang": 0.0, "bader_charge_e": -0.89, "gap_on_a_mesh_that_misses_the_band_edges_eV": 2.77}}, {"height_ang": -9.01, "role": "the reference", "stands_at_eV": 0.0, "r2SCAN": {"without_the_guest": {"stacking": "cubic", "neighbours_ang": "4 C at 1.541", "bader_charge_e": 0.0}, "neighbours_ang": "4 C at 1.558", "move_off_the_site_ang": 0.0, "bader_charge_e": -0.89, "gap_on_a_mesh_that_misses_the_band_edges_eV": 2.77}}], "clean_fault_r2SCAN": {"energy_mJ_per_m2": 122, "expansion_along_the_normal_ang": 0.028, "volume_for_each_site_ang3": 5.65}, "perfect_crystal_r2SCAN": {"space_group": "Fd-3m (227)", "unstrained_cell_to_which_the_indices_refer": {"a_ang": 3.56, "b_ang": 3.56, "c_ang": 3.56, "alpha": 90.0, "beta": 90.0, "gamma": 90.0}, "bulk_modulus_at_fixed_shape_and_sites_GPa": 452, "unstrained_gap_eV": 4.36}, "structures_r2SCAN": {"about": "The atoms are those nearest the guest, in Å from it, with z along the fault's normal.", "cell_ang": [[7.551, -4.36, 0.0], [0.0, 8.72, 0.0], [0.0, 0.0, 37.051]], "at_a_height_of_-0.78_ang": ["N 0.000 0.000 0.000", "C -1.272 0.734 -0.522", "C 0.000 -1.468 -0.522", "C 1.272 0.734 -0.522", "C 0.000 0.000 1.590", "C 1.252 2.181 0.006", "C 2.515 -0.006 0.006", "C -1.263 -2.175 0.006", "C 1.262 -2.175 0.006", "C -2.515 -0.006 0.006", "C -1.252 2.181 0.006", "C -1.253 0.723 -2.059", "C 0.000 -1.447 -2.059", "C 1.253 0.723 -2.059", "C -1.262 0.729 2.080", "C 0.000 -1.458 2.080", "C 1.262 0.729 2.080"], "at_the_reference": ["N 0.000 0.000 0.000", "C 1.271 0.734 -0.520", "C 0.000 -1.468 -0.520", "C -1.271 0.734 -0.520", "C 0.000 0.000 1.559", "C 1.253 2.181 0.005", "C 2.515 -0.005 0.005", "C -1.262 -2.176 0.005", "C 1.262 -2.175 0.005", "C -2.515 -0.005 0.005", "C -1.253 2.181 0.005", "C 1.253 0.723 -2.058", "C -1.262 -0.728 2.051", "C 1.262 -0.728 2.051", "C 0.000 -1.447 -2.058", "C 0.000 1.457 2.051", "C -1.253 0.723 -2.058"]}, "run_times": ["r²SCAN relaxation of the perfect crystal, in the DFT code (2 atoms): 6 s on 8 vCPUs (AMD EPYC).", "r²SCAN relaxation of a fault, with single points of it and of the perfect crystal, in the DFT code (36 atoms): 49 s on 16 vCPUs (AMD EPYC).", "a search of a guest's sites and forms on the learned potential PET-MAD (432 atoms): 567 s on 16 vCPUs (AMD EPYC).", "r²SCAN runs of the wide cell without a guest, in the DFT code, 2 runs (432 atoms): 61 to 302 s each on 16 vCPUs (AMD EPYC, AMD EPYC 9755).", "r²SCAN relaxation and single point of a guest at one site, in the DFT code, 6 runs (432 atoms): 513 to 1,623 s each on 16 vCPUs (AMD EPYC, Intel Xeon).", "HSE06 single points on r²SCAN's structures, in the DFT code (432 atoms): 8,631 s on 32 vCPUs (Intel Xeon).", "PBEsol search for the perfect crystal's volume, in the DFT code (2 atoms): 3 s on 8 vCPUs (AMD EPYC).", "PBEsol single points on r²SCAN's structures, in the DFT code, 4 runs (432 atoms): 237 to 661 s each on 16 vCPUs (AMD EPYC, Intel Xeon, Intel Xeon 6975P-C, Intel Xeon Platinum 8488C)."]}